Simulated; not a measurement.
{"formula": "Ra3In2O5Br2", "space_group": "I4/mmm", "property": "band gap", "method": {"name": "HSE06, without phonons or spin–orbit coupling, but for the values that name the coupling", "program": "dft", "known_error": "In our tests on 31 oxides and halides of Zn, Cd, Ga, In, Ge, Sn or Sb, HSE06's gap was nearly always narrower than the measured one, by 0.55 eV on average."}, "notes": ["The change that spin–orbit coupling makes to the gap is from HSE06 made self-consistent with it.", "Coordinates of k are in the reciprocal axes of the conventional cell.", "The remaining notes are on the crystal's structure and ground state.", "Nearly all the compounds of Ra from which the hull is built are copies of like elements' compounds, so a missing competing phase is likelier than usual."], "structure": {"cell": {"a": 4.329, "c": 26.867}, "sites": [["Ra", "2a", 0, 0, 0], ["Ra", "4e", 0, 0, 0.1532], ["In", "4e", 0, 0, 0.423], ["O", "2b", 0, 0, 0.5], ["O", "8g", 0, 0.5, 0.0872], ["Br", "4e", 0, 0, 0.2958]], "relaxed_in": "r²SCAN", "starting_structure": "a guess, made by putting other elements into another crystal's structure, with its cell estimated from like compounds, by learned potentials and a fit to DFT's volumes"}, "values": {"band_gap_eV": 2.38, "gap_type": "indirect", "valence_top_at": "zone-boundary point k = (0.5, 0.5, 0)", "conduction_bottom_at": "Γ", "least_direct_gap_eV": 3.01, "least_direct_gap_at": "Γ", "band_gap_with_spin_orbit_eV": 2.38, "least_direct_gap_with_spin_orbit_eV": 2.82}, "ground_state": {"method": "r²SCAN", "program": "dft", "energy_above_hull_meV_per_atom": 1, "band_gap_eV": 1.69, "band_gap_with_spin_orbit_eV": 1.69, "magnetic_order": "none"}, "run_times": {"this_property": ["HSE06 single point with band energies (12 atoms, 49 k-points, bands at 3 k-points): 19 s on 32 vCPUs (Intel Xeon).", "HSE06 single point with band energies (12 atoms, 25 k-points, bands at 1 k-point): 11 s on 16 vCPUs (Intel Xeon).", "HSE06+SOC single point with band energies (12 atoms, 25 k-points, bands at 1 k-point): 4.1 min on 32 vCPUs (AMD EPYC).", "Together these used 2.4 vCPU-hours."]}}